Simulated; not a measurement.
{"series": "Adsorption of substituted benzenes on Si(100)-(2×1), with one Cl on each dimer atom", "what_changes": "the substituent", "about": "These values are gathered from the members' own records, and the series may have further members that aren't given here. A pair of members is compared in the methods that have both. The methods disagree on it if two put it in opposite orders, each by more than any stated margin, and it's otherwise too close to tell if one is within that margin. Signs are counted likewise. A percentage is null where the mean size is within the margin. Agreement between methods doesn't show that they're right.", "quantities": [{"quantity": "adsorption energy, in eV", "methods_and_checks": ["Plane-wave PAW DFT, with one adsorbate in a periodic slab's cell. A learned potential proposed the poses, r²SCAN+rVV10 relaxed the best, and the other functionals took its lowest structure, which they relaxed again on metals and left as it was elsewhere, so another form may be lower in them. Each value is for the lowest structure found in which the adsorbate stays whole, counted from the clean slab and the free adsorbate, and is negative for binding. A member that reacted in every start, or in effect in its lowest structure, is missing. Reactions weren't searched for and no barrier was calculated, so a member with no remark on a lower product may be only metastable too. Members can also differ in their cell, as each one's coverage shows, and unlike surfaces in their slab's thickness and in how fully they're ended."], "members": [{"member": "C6H6", "note": "0.8 per nm²; no bond to the surface; its class is unchecked against measurements", "r²SCAN+rVV10": -0.29, "rev-vdW-DF2": -0.26, "RPBE-D3": -0.27, "HSE06-D3": -0.33, "ωB97M-V": -0.32}, {"member": "aniline", "note": "0.8 per nm²; no bond to the surface; its class is unchecked against measurements", "r²SCAN+rVV10": -0.39, "rev-vdW-DF2": -0.35, "RPBE-D3": -0.36, "HSE06-D3": -0.41, "ωB97M-V": -0.41}, {"member": "phenol", "note": "0.8 per nm²; no bond to the surface; its class is unchecked against measurements", "r²SCAN+rVV10": -0.35, "rev-vdW-DF2": -0.31, "RPBE-D3": -0.32, "HSE06-D3": -0.37, "ωB97M-V": -0.38}, {"member": "PhSH", "note": "0.8 per nm²; no bond to the surface; its class is unchecked against measurements", "r²SCAN+rVV10": -0.38, "rev-vdW-DF2": -0.35, "RPBE-D3": -0.35, "HSE06-D3": -0.43, "ωB97M-V": -0.42}, {"member": "benzaldehyde", "note": "0.8 per nm²; no bond to the surface; the search also met a lower product of a reaction, at -0.97 eV in r²SCAN+rVV10; its class is unchecked against measurements", "r²SCAN+rVV10": -0.41, "rev-vdW-DF2": -0.36, "RPBE-D3": -0.36, "HSE06-D3": -0.43, "ωB97M-V": -0.44}], "agreement": {"margin": 0.05, "all methods": {"on_each_member's_sign": {"agree": 5, "disagree": 0}, "on_each_pair's_order": {"agree": 3, "disagree": 0, "too_close_to_tell": 7}}, "rev-vdW-DF2 against r²SCAN+rVV10": {"on_each_member's_sign": {"agree": 5, "disagree": 0}, "on_each_pair's_order": {"agree": 3, "disagree": 0, "too_close_to_tell": 7}, "mean_difference": 0.038, "mean_absolute_difference_as_percent_of_the_mean_size": 10.4, "mean_absolute_difference_in_changes_between_members_as_percent_of_their_mean_size": 17.9}, "RPBE-D3 against r²SCAN+rVV10": {"on_each_member's_sign": {"agree": 5, "disagree": 0}, "on_each_pair's_order": {"agree": 3, "disagree": 0, "too_close_to_tell": 7}, "mean_difference": 0.032, "mean_absolute_difference_as_percent_of_the_mean_size": 8.8, "mean_absolute_difference_in_changes_between_members_as_percent_of_their_mean_size": 21.4}, "HSE06-D3 against r²SCAN+rVV10": {"on_each_member's_sign": {"agree": 5, "disagree": 0}, "on_each_pair's_order": {"agree": 4, "disagree": 0, "too_close_to_tell": 6}, "mean_difference": -0.03, "mean_absolute_difference_as_percent_of_the_mean_size": 8.2, "mean_absolute_difference_in_changes_between_members_as_percent_of_their_mean_size": 28.6}, "ωB97M-V against r²SCAN+rVV10": {"on_each_member's_sign": {"agree": 5, "disagree": 0}, "on_each_pair's_order": {"agree": 5, "disagree": 0, "too_close_to_tell": 5}, "mean_difference": -0.03, "mean_absolute_difference_as_percent_of_the_mean_size": 8.2, "mean_absolute_difference_in_changes_between_members_as_percent_of_their_mean_size": 14.3}}}]}